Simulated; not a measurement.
{"formula": "Ba2NiC2", "space_group": "P-3m1", "property": "plasma frequency and Fermi velocity", "method": {"name": "r²SCAN", "program": "The DFT code and BoltzTraP2 26.3.1", "known_error": "In our tests on 28 metals, its plasma frequencies missed the measured ones by 13% in the median and were mostly too high, most of all in the magnets Fe and FeSn, at 1.7 and 2.6 times the measured."}, "notes": ["BoltzTraP2 interpolated the bands from 231 irreducible k-points. The sums over the Fermi surface are at 300 K, without spin–orbit coupling. The plasma frequency is Drude's, unscreened. All electrons are taken to have one mean free path λ, which isn't calculated. Correlations that make electrons heavier are left out.", "These are the figures of the magnetic order that is given, and can change much with that order.", "The remaining notes are on the crystal's structure and ground state.", "r²SCAN can give a metal moments that are too large, or that the real one lacks, and can choose the wrong order."], "structure": {"cell": {"a": 5.168, "c": 4.931}, "sites": [["Ba", "2d", "1/3", "2/3", 0.2859], ["Ni", "1a", 0, 0, 0], ["C", "2c", 0, 0, 0.3675]], "relaxed_in": "r²SCAN", "starting_structure": "a guess, made by putting other elements into another crystal's structure, and relaxing or resizing it with learned potentials"}, "values": {"plasma_frequency_eV": 3.25, "rms_fermi_velocity_1e5_m_per_s": 4.52, "resistivity_times_mean_free_path_1e-16_ohm_m2": 22.0, "lowest_plasma_frequency_eV": 1.95, "highest_plasma_frequency_eV": 4.92, "resistivity_times_mean_free_path_along_best_axis_1e-16_ohm_m2": 10.2, "resistivity_times_mean_free_path_along_worst_axis_1e-16_ohm_m2": 52.5, "spin_polarisation_of_current_percent": 4}, "ground_state": {"method": "r²SCAN", "program": "dft", "energy_above_hull_meV_per_atom": 0, "magnetic_order": "ferromagnetic", "kind_of_order_is_decided_in_this_method": false}, "notes_on_the_results": {"notes": ["The plasma frequency is 1.95 eV in the ab plane and 4.92 along c, with a root mean square of 3.25.", "The resistivity times λ is 52.5 × 10⁻¹⁶ Ω m² in the ab plane and 10.2 along c, with a harmonic mean of 22.0.", "The mean plasma frequency is 2.35 eV for the majority spin and 2.25 eV for the minority spin, which add in squares. In these sums the two spins have 0.26 and 0.19 states per eV and atom, with root-mean-square velocities of 4.31 and 4.78 × 10⁵ m/s. With one relaxation time, the current's spin polarisation is 4%, in favour of the majority spin."]}, "run_times": {"this_property": ["r²SCAN single point with band energies, 3 runs (5 atoms, 900 k-points, spin-polarised): from 11 s (bands at 100 k-points) to 22 s (bands at 320 k-points) on 16 vCPUs (AMD EPYC), summing to 45 s.", "BoltzTraP2, band interpolation and Boltzmann transport, 2 runs (5 atoms, 5 bands): 4 s (100 irreducible k-points) and 4 s (231 irreducible k-points) on 4 vCPUs (Intel Xeon).", "Together these used 13 vCPU-minutes."]}}